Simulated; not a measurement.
{"series": "Wet etching by HF with acetic acid, with 3 further water molecules: Si(GeH₃)–GeH₃, with H or OH on the centre", "what_changes": "the number of OH groups on the centre", "about": "These values are gathered from the members' own records, and the series may have further members that aren't given here. A pair of members is compared in the methods that have both. The methods disagree on it if two put it in opposite orders, each by more than any stated margin, and it's otherwise too close to tell if one is within that margin. Signs are counted likewise. A percentage is null where the mean size is within the margin. Agreement between methods doesn't show that they're right.", "quantities": [{"quantity": "the free-energy barrier at 25 °C, in kJ/mol, as the largest rise from the separate reactants, their complex or an intermediate", "methods_and_checks": ["Each cluster is a free molecule, whose name gives the bond that breaks after a dash, or as atoms 1 and 2 of its SMILES, and one step's rate isn't a film's etch rate. The functionals' values are def2-TZVPD single points by PySCF 2.15.1, in SMD water unless another continuum is named, on B3LYP-D4's structures, which a learned potential proposed, and with B3LYP-D4's vibrations. Any CCSD(T) is Psi4 1.11's DLPNO, with MP2's correction to the basis limit and ωB97M-V's solvation. The separate reactants are the cluster alone, and the etchant with its waters, each at 1 mol/L but for water, which is pure. Every method's barrier is along the path whose top is the lowest found by ωB97M-V, though it may start from a minimum beside that path, and every method's highest free energy is on that same path, which needn't be the lowest by the other methods. These calculations missed their check against measurements. ωB97M-V's barriers are 13 kJ/mol (17%) off on average for molecules in water, and order 49 of 53 clearly different pairs rightly, but its differences are about as far off as the measured ones are large. Against films' etch rates it's 27 kJ/mol (30%) off for Si, Ge and their compounds, and 44 (54%) too low for metals' oxides. It orders only 24 of 35 clear pairs of films rightly, and wrongly makes nitride faster than silica in dilute HF, and Ge slower than Si in H₂O₂.", "The etchant's parts start together, and the cost of bringing them together from a dilute bath is left out."], "members": [{"member": "SiH₂(GeH₃)–GeH₃", "note": "Associative. Its zero leaves out the coming together of C₂H₄O₂ and HF from a dilute bath, whose free energy is +5 kJ/mol by ωB97M-V at 1 mol/L, from three waters round each.", "ωB97M-V": 89.8, "PBE0-D3(BJ)": 98.9, "r²SCAN-D4": 94.5, "LC-ωPBE-D3(BJ)": 111.2, "ωB97M-V in C-PCM": 107.3}, {"member": "Si(GeH₃)(OH)₂–GeH₃", "note": "Associative. Its zero leaves out the coming together of C₂H₄O₂ and HF from a dilute bath, whose free energy is +5 kJ/mol by ωB97M-V at 1 mol/L, from three waters round each.", "ωB97M-V": 52.1, "PBE0-D3(BJ)": 54.9, "r²SCAN-D4": 48.2, "LC-ωPBE-D3(BJ)": 71.2, "ωB97M-V in C-PCM": 60.7}], "agreement": {"margin": 4.0, "all methods": {"on_each_member's_sign": {"agree": 2, "disagree": 0}, "on_each_pair's_order": {"agree": 1, "disagree": 0}}, "PBE0-D3(BJ) against ωB97M-V": {"on_each_member's_sign": {"agree": 2, "disagree": 0}, "on_each_pair's_order": {"agree": 1, "disagree": 0}, "mean_difference": 5.95, "mean_absolute_difference_as_percent_of_the_mean_size": 8.4, "mean_absolute_difference_in_changes_between_members_as_percent_of_their_mean_size": 16.7}, "r²SCAN-D4 against ωB97M-V": {"on_each_member's_sign": {"agree": 2, "disagree": 0}, "on_each_pair's_order": {"agree": 1, "disagree": 0}, "mean_difference": 0.4, "mean_absolute_difference_as_percent_of_the_mean_size": 6.1, "mean_absolute_difference_in_changes_between_members_as_percent_of_their_mean_size": 22.8}, "LC-ωPBE-D3(BJ) against ωB97M-V": {"on_each_member's_sign": {"agree": 2, "disagree": 0}, "on_each_pair's_order": {"agree": 1, "disagree": 0}, "mean_difference": 20.3, "mean_absolute_difference_as_percent_of_the_mean_size": 28.5, "mean_absolute_difference_in_changes_between_members_as_percent_of_their_mean_size": 6.1}, "ωB97M-V in C-PCM against ωB97M-V": {"on_each_member's_sign": {"agree": 2, "disagree": 0}, "on_each_pair's_order": {"agree": 1, "disagree": 0}, "mean_difference": 13.1, "mean_absolute_difference_as_percent_of_the_mean_size": 18.4, "mean_absolute_difference_in_changes_between_members_as_percent_of_their_mean_size": 23.6}}}, {"quantity": "the path's highest free energy above the separate reactants at 25 °C, in kJ/mol", "methods_and_checks": ["Each cluster is a free molecule, whose name gives the bond that breaks after a dash, or as atoms 1 and 2 of its SMILES, and one step's rate isn't a film's etch rate. The functionals' values are def2-TZVPD single points by PySCF 2.15.1, in SMD water unless another continuum is named, on B3LYP-D4's structures, which a learned potential proposed, and with B3LYP-D4's vibrations. Any CCSD(T) is Psi4 1.11's DLPNO, with MP2's correction to the basis limit and ωB97M-V's solvation. The separate reactants are the cluster alone, and the etchant with its waters, each at 1 mol/L but for water, which is pure. Every method's barrier is along the path whose top is the lowest found by ωB97M-V, though it may start from a minimum beside that path, and every method's highest free energy is on that same path, which needn't be the lowest by the other methods. These calculations missed their check against measurements. ωB97M-V's barriers are 13 kJ/mol (17%) off on average for molecules in water, and order 49 of 53 clearly different pairs rightly, but its differences are about as far off as the measured ones are large. Against films' etch rates it's 27 kJ/mol (30%) off for Si, Ge and their compounds, and 44 (54%) too low for metals' oxides. It orders only 24 of 35 clear pairs of films rightly, and wrongly makes nitride faster than silica in dilute HF, and Ge slower than Si in H₂O₂.", "The etchant's parts start together, and the cost of bringing them together from a dilute bath is left out."], "members": [{"member": "SiH₂(GeH₃)–GeH₃", "ωB97M-V": 89.8, "PBE0-D3(BJ)": 98.9, "r²SCAN-D4": 94.5, "LC-ωPBE-D3(BJ)": 111.2, "ωB97M-V in C-PCM": 107.3}, {"member": "Si(GeH₃)(OH)₂–GeH₃", "ωB97M-V": 52.1, "PBE0-D3(BJ)": 54.9, "r²SCAN-D4": 48.2, "LC-ωPBE-D3(BJ)": 71.2, "ωB97M-V in C-PCM": 60.7}], "agreement": {"margin": 4.0, "all methods": {"on_each_member's_sign": {"agree": 2, "disagree": 0}, "on_each_pair's_order": {"agree": 1, "disagree": 0}}, "PBE0-D3(BJ) against ωB97M-V": {"on_each_member's_sign": {"agree": 2, "disagree": 0}, "on_each_pair's_order": {"agree": 1, "disagree": 0}, "mean_difference": 5.95, "mean_absolute_difference_as_percent_of_the_mean_size": 8.4, "mean_absolute_difference_in_changes_between_members_as_percent_of_their_mean_size": 16.7}, "r²SCAN-D4 against ωB97M-V": {"on_each_member's_sign": {"agree": 2, "disagree": 0}, "on_each_pair's_order": {"agree": 1, "disagree": 0}, "mean_difference": 0.4, "mean_absolute_difference_as_percent_of_the_mean_size": 6.1, "mean_absolute_difference_in_changes_between_members_as_percent_of_their_mean_size": 22.8}, "LC-ωPBE-D3(BJ) against ωB97M-V": {"on_each_member's_sign": {"agree": 2, "disagree": 0}, "on_each_pair's_order": {"agree": 1, "disagree": 0}, "mean_difference": 20.3, "mean_absolute_difference_as_percent_of_the_mean_size": 28.5, "mean_absolute_difference_in_changes_between_members_as_percent_of_their_mean_size": 6.1}, "ωB97M-V in C-PCM against ωB97M-V": {"on_each_member's_sign": {"agree": 2, "disagree": 0}, "on_each_pair's_order": {"agree": 1, "disagree": 0}, "mean_difference": 13.1, "mean_absolute_difference_as_percent_of_the_mean_size": 18.4, "mean_absolute_difference_in_changes_between_members_as_percent_of_their_mean_size": 23.6}}}]}